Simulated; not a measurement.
{"formula": "Sr6N2Po3", "space_group": "I4/mmm", "property": "Bader charges", "method": {"name": "r²SCAN+rVV10, with Bader's analysis of the density", "program": "our DFT code", "known_error": "In our tests on over 100 crystals, our DFT code's and VASP's mean charges of an element differed by 0.01 e in the median, and by about 0.3 e at most, in perchlorates, where our DFT code's match a calculation with all the electrons."}, "notes": ["A Bader charge is not an oxidation state: in a salt it's usually smaller, and in an alloy it also counts how the atoms share the space.", "Our own script averages the atoms' charges, and gives any maximum of the density on a bond between two like atoms of a non-metal or metalloid to those atoms.", "The values leave out spin–orbit coupling.", "The remaining notes are on the crystal's structure and ground state.", "Nearly all the compounds of Po from which the hull is built are copies of like elements' compounds, so a missing competing phase is likelier than usual.", "With spin–orbit coupling a gap in r²SCAN+rVV10 is usually too narrow, so it needn't be nearer the real one than the gap without."], "caution": "The crystal's structure or ground state is in some doubt; see the notes after the results.", "structure": {"cell": {"a": 5.062, "c": 27.248}, "sites": [["Sr", "4e", 0, 0, 0.3092], ["Sr", "8g", 0, 0.5, 0.086], ["N", "4e", 0, 0, 0.3954], ["Po", "2a", 0, 0, 0], ["Po", "4e", 0, 0, 0.1801]], "relaxed_in": "r²SCAN+rVV10", "starting_structure": "a guess, made by putting other elements into another crystal's structure, with its cell estimated from like compounds, by learned potentials and a fit to DFT's volumes"}, "values": {"mean_charges_e": {"Sr": 1.41, "N": -1.99, "Po": -1.48}, "mean_basin_volumes_Å3": {"Sr": 20.8, "N": 24.1, "Po": 58.7}}, "ground_state": {"method": "r²SCAN+rVV10", "program": "our DFT code", "energy_above_hull_meV_per_atom": 0, "magnetic_order": "none"}, "notes_on_the_results": {"notes": ["The remaining notes are on the crystal's structure and ground state.", "Spin–orbit coupling narrows the gap in r²SCAN+rVV10 little, if at all. In our tests on such compounds of Pb, Bi or Po, that gap was typically 20 to 30% narrower than HSE06's, which may itself be too wide."]}, "run_times": {"this_property": ["Our DFT code, r²SCAN+rVV10 single point with Bader charges (11 atoms, 128 k-points): 30 s on 4 vCPUs (Intel Xeon)."]}}